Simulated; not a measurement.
{"formula": "TiNi4As2", "space_group": "P4_2/mnm", "property": "plasma frequency and Fermi velocity", "method": {"name": "r²SCAN", "program": "The DFT code and BoltzTraP2 26.3.1", "known_error": "In our tests on 28 metals, its plasma frequencies missed the measured ones by 13% in the median and were mostly too high, most of all in the magnets Fe and FeSn, at 1.7 and 2.6 times the measured."}, "notes": ["BoltzTraP2 interpolated the bands from 294 irreducible k-points. The sums over the Fermi surface are at 300 K, without spin–orbit coupling. The plasma frequency is Drude's, unscreened. All electrons are taken to have one mean free path λ, which isn't calculated. Correlations that make electrons heavier are left out.", "These are the figures of the magnetic order that is given, and can change much with that order."], "caution": "The crystal's structure or ground state is in some doubt; see the notes after the results.", "values": {"plasma_frequency_eV": 2.9, "rms_fermi_velocity_1e5_m_per_s": 2.43, "resistivity_times_mean_free_path_1e-16_ohm_m2": 15.5, "lowest_plasma_frequency_eV": 2.56, "highest_plasma_frequency_eV": 3.47, "resistivity_times_mean_free_path_along_best_axis_1e-16_ohm_m2": 11.0, "resistivity_times_mean_free_path_along_worst_axis_1e-16_ohm_m2": 19.5, "spin_polarisation_of_current_percent": 5}, "structure": {"cell": {"a": 6.916, "c": 3.705}, "sites": [["Ti", "2a", 0, 0, 0], ["Ni", "8i", 0.1558, 0.5907, 0], ["As", "4f", 0.2834, 0.2834, 0]], "relaxed_in": "r²SCAN", "starting_structure": "a guess, made by putting other elements into another crystal's structure, and relaxing or resizing it with learned potentials"}, "ground_state": {"method": "r²SCAN", "program": "dft", "energy_above_hull_meV_per_atom": 42, "magnetic_order": "ferromagnetic"}, "notes_on_the_results": {"notes": ["The plasma frequency is 2.56 eV in the ab plane and 3.47 along c, with a root mean square of 2.90.", "The resistivity times λ is 19.5 × 10⁻¹⁶ Ω m² in the ab plane and 11.0 along c, with a harmonic mean of 15.5.", "The mean plasma frequency is 2.10 eV for the majority spin and 2.00 eV for the minority spin, which add in squares. In these sums the two spins have 0.36 and 0.33 states per eV and atom, with root-mean-square velocities of 2.43 and 2.42 × 10⁵ m/s. With one relaxation time, the current's spin polarisation is 5%, in favour of the majority spin.", "The remaining notes are on the crystal's structure and ground state.", "DFT often gives a metal weak moments that the real one lacks, so this one's may not be real."]}, "run_times": {"this_property": ["r²SCAN single point with band energies, 5 runs (14 atoms, 504 k-points, spin-polarised): from 15 s (bands at 54 k-points) to 2.1 min (bands at 320 k-points) on 16 vCPUs, summing to 4.0 min.", "BoltzTraP2, band interpolation and Boltzmann transport, 3 runs (14 atoms, 20 bands): from 9 s (54 irreducible k-points) to 10 s (294 irreducible k-points) on 4 vCPUs (AMD EPYC), summing to 28 s.", "Together these used 65 vCPU-minutes."]}}